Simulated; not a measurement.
{"series": "Diffusion of Fe along the Σ11 (113)[1-10] symmetric tilt boundary of metals", "what_changes": "the host", "about": "These values are gathered from the members' own records, and the series may have further members that aren't given here. A pair of members is compared in the methods that have both. The methods disagree on it if two put it in opposite orders, each by more than any stated margin, and it's otherwise too close to tell if one is within that margin. Signs are counted likewise. A percentage is null where the mean size is within the margin. Agreement between methods doesn't show that they're right.", "quantities": [{"quantity": "activation energy in the easiest direction, in eV", "methods_and_checks": ["r²SCAN forms and saddles in the DFT code, from a learned potential's search, with the other methods as single points on those structures, scaled to their own lattices. They're at 0 K, with one defect in a small periodic cell. Each activation energy counts from the lowest state in its own cell, so a boundary that binds the mover can have a higher one than the crystal and still carry more. H, B, C, N and O were made to travel only as interstitials. This sort missed its lab check, of activation energies in metals. Differences between guests in one metal were off by 0.41 eV, or 148% of their measured size. Differences between metals' self-diffusion were off by 0.50 eV, or 54% of their measured size. Most guests' measurements are of the triple product, which includes segregation, and were compared with the route's top over the guest in the perfect crystal. The median of three of our higher-energy boundaries stood for a polycrystal. Each was taken in its easiest direction, though a real polycrystal needs the harder ones too."], "members": [{"member": "Cu (fcc)", "r²SCAN": 1.32, "PBEsol": 1.43, "RPBE": 1.15}, {"member": "Ir (fcc)", "r²SCAN": 2.66, "PBEsol": 2.9, "RPBE": 2.48}], "agreement": {"margin": 0.05, "PBEsol against r²SCAN": {"on_each_member's_sign": {"agree": 2, "disagree": 0}, "on_each_pair's_order": {"agree": 1, "disagree": 0}, "mean_difference": 0.175, "mean_absolute_difference_as_percent_of_the_mean_size": 8.8, "mean_absolute_difference_in_changes_between_members_as_percent_of_their_mean_size": 9.7}, "RPBE against r²SCAN": {"on_each_member's_sign": {"agree": 2, "disagree": 0}, "on_each_pair's_order": {"agree": 1, "disagree": 0}, "mean_difference": -0.175, "mean_absolute_difference_as_percent_of_the_mean_size": 8.8, "mean_absolute_difference_in_changes_between_members_as_percent_of_their_mean_size": 0.7}}}, {"quantity": "segregation energy of the lowest state, in eV (negative where it's bound)", "methods_and_checks": ["r²SCAN forms and saddles in the DFT code, from a learned potential's search, with the other methods as single points on those structures, scaled to their own lattices. They're at 0 K, with one defect in a small periodic cell. Each activation energy counts from the lowest state in its own cell, so a boundary that binds the mover can have a higher one than the crystal and still carry more. H, B, C, N and O were made to travel only as interstitials. This sort missed its lab check, of activation energies in metals. Differences between guests in one metal were off by 0.41 eV, or 148% of their measured size. Differences between metals' self-diffusion were off by 0.50 eV, or 54% of their measured size. Most guests' measurements are of the triple product, which includes segregation, and were compared with the route's top over the guest in the perfect crystal. The median of three of our higher-energy boundaries stood for a polycrystal. Each was taken in its easiest direction, though a real polycrystal needs the harder ones too."], "members": [{"member": "Cu (fcc)", "r²SCAN": -0.03, "PBEsol": -0.02, "RPBE": -0.01}, {"member": "Ir (fcc)", "r²SCAN": -0.15, "PBEsol": -0.11, "RPBE": -0.12}], "agreement": {"margin": 0.05, "PBEsol against r²SCAN": {"on_each_member's_sign": {"agree": 1, "disagree": 0, "too_close_to_tell": 1}, "on_each_pair's_order": {"agree": 1, "disagree": 0}, "mean_difference": 0.025, "mean_absolute_difference_as_percent_of_the_mean_size": 27.8, "mean_absolute_difference_in_changes_between_members_as_percent_of_their_mean_size": 25.0}, "RPBE against r²SCAN": {"on_each_member's_sign": {"agree": 1, "disagree": 0, "too_close_to_tell": 1}, "on_each_pair's_order": {"agree": 1, "disagree": 0}, "mean_difference": 0.025, "mean_absolute_difference_as_percent_of_the_mean_size": 27.8, "mean_absolute_difference_in_changes_between_members_as_percent_of_their_mean_size": 8.3}}}, {"quantity": "activation energy in the easiest direction less the perfect crystal's, in eV", "methods_and_checks": ["r²SCAN forms and saddles in the DFT code, from a learned potential's search, with the other methods as single points on those structures, scaled to their own lattices. They're at 0 K, with one defect in a small periodic cell. Each activation energy counts from the lowest state in its own cell, so a boundary that binds the mover can have a higher one than the crystal and still carry more. H, B, C, N and O were made to travel only as interstitials. This sort missed its lab check, of activation energies in metals. Differences between guests in one metal were off by 0.41 eV, or 148% of their measured size. Differences between metals' self-diffusion were off by 0.50 eV, or 54% of their measured size. Most guests' measurements are of the triple product, which includes segregation, and were compared with the route's top over the guest in the perfect crystal. The median of three of our higher-energy boundaries stood for a polycrystal. Each was taken in its easiest direction, though a real polycrystal needs the harder ones too."], "members": [{"member": "Cu (fcc)", "r²SCAN": -0.62, "PBEsol": -0.73, "RPBE": -0.61}, {"member": "Ir (fcc)", "r²SCAN": -1.48, "PBEsol": -1.53, "RPBE": -1.4}], "agreement": {"margin": 0.05, "PBEsol against r²SCAN": {"on_each_member's_sign": {"agree": 2, "disagree": 0}, "on_each_pair's_order": {"agree": 1, "disagree": 0}, "mean_difference": -0.08, "mean_absolute_difference_as_percent_of_the_mean_size": 7.6, "mean_absolute_difference_in_changes_between_members_as_percent_of_their_mean_size": 7.0}, "RPBE against r²SCAN": {"on_each_member's_sign": {"agree": 2, "disagree": 0}, "on_each_pair's_order": {"agree": 1, "disagree": 0}, "mean_difference": 0.045, "mean_absolute_difference_as_percent_of_the_mean_size": 4.3, "mean_absolute_difference_in_changes_between_members_as_percent_of_their_mean_size": 8.1}}}, {"quantity": "activation energy of that mover's dilute flux in the easiest direction less the perfect crystal's, in eV (with the segregation energy counted)", "methods_and_checks": ["r²SCAN forms and saddles in the DFT code, from a learned potential's search, with the other methods as single points on those structures, scaled to their own lattices. They're at 0 K, with one defect in a small periodic cell. Each activation energy counts from the lowest state in its own cell, so a boundary that binds the mover can have a higher one than the crystal and still carry more. H, B, C, N and O were made to travel only as interstitials. This sort missed its lab check, of activation energies in metals. Differences between guests in one metal were off by 0.41 eV, or 148% of their measured size. Differences between metals' self-diffusion were off by 0.50 eV, or 54% of their measured size. Most guests' measurements are of the triple product, which includes segregation, and were compared with the route's top over the guest in the perfect crystal. The median of three of our higher-energy boundaries stood for a polycrystal. Each was taken in its easiest direction, though a real polycrystal needs the harder ones too."], "members": [{"member": "Cu (fcc)", "r²SCAN": -0.64, "PBEsol": -0.75, "RPBE": -0.63}, {"member": "Ir (fcc)", "r²SCAN": -1.63, "PBEsol": -1.64, "RPBE": -1.51}], "agreement": {"margin": 0.05, "PBEsol against r²SCAN": {"on_each_member's_sign": {"agree": 2, "disagree": 0}, "on_each_pair's_order": {"agree": 1, "disagree": 0}, "mean_difference": -0.06, "mean_absolute_difference_as_percent_of_the_mean_size": 5.3, "mean_absolute_difference_in_changes_between_members_as_percent_of_their_mean_size": 10.1}, "RPBE against r²SCAN": {"on_each_member's_sign": {"agree": 2, "disagree": 0}, "on_each_pair's_order": {"agree": 1, "disagree": 0}, "mean_difference": 0.065, "mean_absolute_difference_as_percent_of_the_mean_size": 5.7, "mean_absolute_difference_in_changes_between_members_as_percent_of_their_mean_size": 11.1}}}]}